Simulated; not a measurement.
{"material": "I-42d CuInS₂(110) on Pnma Sb₂S₃(100)", "family": "junctions of semiconductors and insulators", "design": {"substrate": "Sb2S3", "film": "CuInS2", "fit": 1}, "method": "One abrupt interface between two stoichiometric slabs in vacuum, at 0 K, with the film strained to the substrate. Indices are on the axes of each space group's standard setting. Each crystal was relaxed beforehand in r²SCAN+rVV10 in VASP. The learned potential PET-MAD ranked its faces and endings, and with D3 chose the arrangement, and but for magnetic metals and some other magnets set the film's thinning and inner displacements and each slab's far face, which DFT holds as they are. r²SCAN+rVV10 in our DFT code (PAW, 480 eV, dipole correction) relaxed up to 6 Å on each side of the interface, and the same atoms of each slab alone, for up to three pairs of endings. The values are those of the pair with the highest work of separation less the cost of its two cuts, which is the potential's less what the bare slabs gain in DFT. Band edges are those of the unstrained bulk crystals in HSE06, plus any spin–orbit shift from r²SCAN in VASP, lined up by the atoms' potentials in each slab's middle, and followed to the interface along any field there.", "check_against_measurements": {"summary": "The valence offsets were compared with published measurements on 103 pairs, whatever face was measured, and the conduction offsets on 40, many of them derived from measured gaps. They were 0.91 and 0.93 eV off (root mean square). Half of the valence offsets were within 0.38 eV, but 19 missed by over 1 eV, and the worst by 3.9 eV. Sorted afterwards, those with a face that is said to be made neutral by a partly filled plane, or with a warning of a field, did no better than predicting no change, and those with a gap of over 6 eV were about 1.2 eV off. The work and the dipole are unchecked. About a fifth of the library was added after this comparison: most of its magnets, ordered alloys and semimetals, every crystal of over 24 atoms, and those with Pr, Nd or a noble gas.", "properties": {"valence offset": {"bar": "missed, with a mean error in a change of 0.92 eV, against a bar of 0.35 and 1.76 for predicting no change", "least_change_taken_as_resolved": "0.95 eV"}, "conduction offset": {"bar": "missed, with a mean error in a change of 0.70 eV, against a bar of 0.35 and 1.42 for predicting no change", "least_change_taken_as_resolved": "0.95 eV"}}}, "known_limit": "Our DFT code often warns that a k-mesh, which is shifted off Γ, lacks the crystal's symmetry. For 107 bulk crystals with that warning, the HSE06 gaps were within 0.1 eV of VASP's. Its effect on the slabs is untested.", "warnings": ["Nothing tests how far the two crystals would react in time, or whether this interface could be grown. Other faces, endings or oxygen contents can give very different values."], "substrate": {"formula": "Sb2S3", "space_group": "Pnma", "lattice_lengths_A": [11.443, 3.839, 11.22], "face": "(100)", "cells_in_the_ending": 1, "outer_planes_before_relaxing": "S, SbS at 0.8 Å, SbS at 1.9 Å, SbS at 2.8 Å", "on_the_relaxed_bare_face": "each element's outermost atom lies at a depth of 0.0 Å for S and 0.7 Å for Sb", "hse06_gap_eV": 1.78, "r2scan_rvv10_gap_without_spin_orbit_coupling_eV": 1.47, "spin_orbit_coupling_included": true, "bare_ionisation_energy_eV": 5.79, "bare_electron_affinity_eV": 4.0}, "film": {"formula": "CuInS2", "space_group": "I-42d", "lattice_lengths_A": [5.497, 5.497, 11.102], "face": "(110)", "cells_in_the_ending": 1, "outer_planes_before_relaxing": "CuInS₂, CuInS₂ at 2.1 Å", "on_the_relaxed_bare_face": "each element's outermost atom lies at a depth of 0.0 Å for S, 0.7 Å for In and 0.8 Å for Cu", "note": "The lattice lengths are the unstrained crystal's, and the bare levels the strained film's.", "hse06_gap_eV": 1.19, "r2scan_rvv10_gap_without_spin_orbit_coupling_eV": 0.36, "spin_orbit_coupling_included": true, "bare_ionisation_energy_eV": 5.83, "bare_electron_affinity_eV": 4.64}, "fit": "2 cells of CuInS₂(110) on 2 of Sb₂S₃(100), with [1-10] along [010], in 86.1 Å² and 176 atoms; the film is strained by +1.1% and −1.2% in the plane and −0.1% along its normal", "values": {"valence_offset_eV": 0.61, "conduction_offset_eV": 0.01, "work_of_separation_J_per_m2": 0.36, "shortest_distance_across_A": 2.91, "interface_dipole_eV": 0.65, "alignment": "between types I and II, as the two conduction edges are nearly level"}, "standard_errors": {}, "definitions": {"valence_offset_eV": "The film's valence edge less the substrate's.", "conduction_offset_eV": "The film's conduction edge less the substrate's.", "work_of_separation_J_per_m2": "The energy to part the interface into two relaxed slabs, with the film still strained.", "shortest_distance_across_A": "The shortest distance between an atom of the substrate and one of the film.", "interface_dipole_eV": "How far joining raises the film's levels against the substrate's, from where a common vacuum level puts them."}, "search": ["the learned potential PET-MAD, with D3's dispersion, relaxed 32 placings, and has a work of separation of 0.39 J/m² for this one", "Sb₂S₃ ends, before relaxing and in one cell of its face, in S, SbS at 0.8 Å, SbS at 1.9 Å, SbS at 2.8 Å", "CuInS₂ ends, before relaxing and in one cell of its face, in CuInS₂, CuInS₂ at 2.1 Å"], "other_endings": [], "bonding": "shortest distance across 2.91 Å (In–S, the film's atom first); contacts within 1.17 times their covalent radii and 0.7 Å of both atoms' shortest: none", "structure": {"cell_A": [[7.678, 0.0, 0.0], [0.0, 11.22, 0.0], [0.0, 0.0, 60.48]], "symbols": "S Sb S S Sb Sb S S Sb S S Sb S S Sb Sb S S Sb S S Sb S S Sb Sb S S Sb S S Sb S S Sb Sb S S Sb S S Sb S S Sb Sb S S Sb S S Sb S S Sb Sb S S Sb S S Sb S S Sb Sb S S Sb S S Sb S S Sb Sb S S Sb S S Cu In S S Cu In S S Cu In S S Cu In S S Cu In S S Cu In S S Cu In S S Cu In S S Cu In S S Cu In S S Cu In S S Cu In S S Cu In S S Cu In S S Cu In S S Cu In S S Cu In S S Cu In S S Cu In S S Cu In S S Cu In S S Cu In S S Cu In S S Cu In S", "substrate_atoms": 80, "positions_from_the_learned_potential_A": [[0.95, 2.08, 7.53], [2.87, 0.43, 8.22], [2.87, 4.95, 8.27], [0.96, 9.77, 9.34], [0.95, 3.83, 9.46], [2.87, 7.6, 10.2], [2.87, 1.31, 10.49], [0.95, 6.25, 11.24], [0.95, 10.8, 11.58], [2.87, 9.02, 12.26], [0.96, 3.47, 13.26], [2.88, 5.22, 13.91], [2.88, 0.68, 14.18], [0.96, 6.98, 15.03], [0.96, 1.95, 15.28], [2.88, 9.27, 15.93], [2.88, 4.24, 16.18], [0.96, 10.54, 17.02], [0.96, 6.0, 17.3], [2.88, 7.75, 17.95], [0.96, 2.14, 18.98], [2.88, 0.39, 19.63], [2.88, 4.93, 19.9], [0.96, 9.85, 20.75], [0.96, 3.66, 21.0], [2.88, 7.56, 21.65], [2.88, 1.37, 21.9], [0.96, 6.29, 22.75], [0.96, 10.83, 23.02], [2.88, 9.08, 23.67], [0.98, 3.53, 24.75], [2.88, 5.27, 25.34], [2.85, 0.71, 25.67], [0.94, 6.98, 26.44], [0.96, 2.0, 26.74], [2.89, 9.42, 27.35], [2.93, 4.32, 27.65], [0.97, 10.64, 28.54], [0.94, 6.1, 28.74], [2.82, 7.79, 29.37], [4.79, 2.08, 7.53], [6.71, 0.43, 8.22], [6.71, 4.95, 8.27], [4.79, 9.77, 9.34], [4.79, 3.83, 9.46], [6.71, 7.6, 10.2], [6.71, 1.31, 10.49], [4.79, 6.25, 11.24], [4.79, 10.8, 11.58], [6.71, 9.02, 12.26], [4.8, 3.47, 13.26], [6.72, 5.22, 13.91], [6.72, 0.68, 14.18], [4.8, 6.98, 15.03], [4.8, 1.95, 15.28], [6.72, 9.27, 15.93], [6.72, 4.24, 16.18], [4.8, 10.54, 17.02], [4.8, 6.0, 17.3], [6.72, 7.75, 17.95], [4.8, 2.14, 18.98], [6.72, 0.39, 19.63], [6.72, 4.93, 19.9], [4.8, 9.85, 20.75], [4.8, 3.66, 21.0], [6.72, 7.56, 21.65], [6.72, 1.37, 21.9], [4.8, 6.29, 22.75], [4.8, 10.83, 23.02], [6.72, 9.08, 23.67], [4.78, 3.48, 24.71], [6.72, 5.3, 25.38], [6.74, 0.73, 25.68], [4.82, 7.07, 26.5], [4.8, 2.03, 26.73], [6.7, 9.4, 27.42], [6.66, 4.27, 27.64], [4.78, 10.56, 28.51], [4.71, 5.99, 28.7], [6.81, 7.84, 29.47], [0.99, 2.21, 52.82], [6.69, 6.75, 52.14], [2.68, 6.83, 52.2], [0.71, 7.89, 52.95], [2.7, 10.53, 50.88], [0.92, 8.98, 50.97], [0.97, 3.62, 50.8], [6.86, 10.57, 50.66], [1.0, 7.79, 48.98], [6.67, 0.79, 48.87], [6.64, 6.37, 48.87], [0.8, 2.21, 48.75], [6.54, 10.61, 47.04], [4.74, 9.19, 46.93], [0.9, 9.2, 46.92], [2.93, 10.61, 46.81], [1.01, 2.2, 45.09], [6.65, 6.39, 44.98], [6.66, 0.78, 44.98], [0.79, 7.8, 44.87], [2.71, 10.61, 43.15], [0.9, 9.19, 43.04], [4.74, 9.2, 43.04], [6.77, 10.61, 42.92], [1.01, 7.81, 41.21], [6.65, 0.78, 41.1], [6.66, 6.39, 41.1], [0.79, 2.19, 40.99], [6.54, 10.61, 39.27], [4.74, 9.19, 39.16], [0.9, 9.2, 39.15], [2.93, 10.61, 39.04], [1.01, 2.2, 37.33], [6.65, 6.39, 37.21], [6.66, 0.78, 37.21], [0.79, 7.8, 37.1], [2.69, 10.53, 35.46], [0.93, 9.07, 35.15], [4.73, 9.15, 35.23], [6.8, 10.51, 35.24], [1.08, 7.9, 33.19], [6.64, 0.59, 33.39], [6.78, 6.5, 33.28], [0.72, 2.11, 33.37], [6.5, 10.91, 31.37], [4.83, 9.6, 31.94], [0.76, 9.5, 31.12], [2.96, 10.69, 31.33], [4.83, 7.82, 52.82], [2.85, 1.14, 52.14], [6.52, 1.22, 52.2], [4.55, 2.28, 52.95], [6.53, 4.92, 50.88], [4.76, 3.37, 50.97], [4.81, 9.23, 50.8], [3.02, 4.96, 50.66], [4.84, 2.18, 48.98], [2.83, 6.4, 48.87], [2.8, 0.76, 48.87], [4.64, 7.82, 48.75], [2.71, 5.0, 47.04], [0.9, 3.58, 46.93], [4.74, 3.59, 46.92], [6.77, 5.0, 46.81], [4.85, 7.81, 45.09], [2.82, 0.78, 44.98], [2.82, 6.39, 44.98], [4.63, 2.19, 44.87], [6.54, 5.0, 43.15], [4.74, 3.58, 43.04], [0.9, 3.59, 43.04], [2.93, 5.0, 42.92], [4.85, 2.2, 41.21], [2.82, 6.39, 41.1], [2.82, 0.78, 41.1], [4.63, 7.8, 40.99], [2.71, 5.0, 39.27], [0.9, 3.58, 39.16], [4.74, 3.59, 39.15], [6.77, 5.0, 39.04], [4.85, 7.81, 37.33], [2.82, 0.78, 37.21], [2.82, 6.39, 37.21], [4.63, 2.19, 37.1], [6.54, 5.07, 35.35], [4.72, 3.66, 35.27], [0.89, 3.63, 35.31], [2.9, 5.07, 35.12], [4.83, 2.01, 33.69], [2.78, 6.33, 33.11], [2.73, 0.68, 33.39], [4.63, 7.76, 33.16], [2.72, 4.91, 31.31], [0.94, 3.85, 32.03], [4.66, 3.81, 32.12], [6.74, 4.86, 31.39]], "relaxed_positions_A": [[0.95, 2.08, 7.53], [2.87, 0.43, 8.22], [2.87, 4.95, 8.27], [0.96, 9.77, 9.34], [0.95, 3.83, 9.46], [2.87, 7.6, 10.2], [2.87, 1.31, 10.49], [0.95, 6.25, 11.24], [0.95, 10.8, 11.58], [2.87, 9.02, 12.26], [0.96, 3.47, 13.26], [2.88, 5.22, 13.91], [2.88, 0.68, 14.18], [0.96, 6.98, 15.03], [0.96, 1.95, 15.28], [2.88, 9.27, 15.93], [2.88, 4.24, 16.18], [0.96, 10.54, 17.02], [0.96, 6.0, 17.3], [2.88, 7.75, 17.95], [0.96, 2.14, 18.98], [2.88, 0.39, 19.63], [2.88, 4.93, 19.9], [0.96, 9.85, 20.75], [0.96, 3.66, 21.0], [2.88, 7.56, 21.65], [2.88, 1.37, 21.9], [0.96, 6.29, 22.75], [0.96, 10.83, 23.02], [2.88, 9.08, 23.67], [0.97, 3.52, 24.74], [2.88, 5.27, 25.36], [2.85, 0.7, 25.64], [0.93, 6.97, 26.44], [0.95, 1.99, 26.73], [2.88, 9.38, 27.35], [2.91, 4.3, 27.65], [0.96, 10.6, 28.53], [0.92, 6.07, 28.75], [2.82, 7.79, 29.37], [4.79, 2.08, 7.53], [6.71, 0.43, 8.22], [6.71, 4.95, 8.27], [4.79, 9.77, 9.34], [4.79, 3.83, 9.46], [6.71, 7.6, 10.2], [6.71, 1.31, 10.49], [4.79, 6.25, 11.24], [4.79, 10.8, 11.58], [6.71, 9.02, 12.26], [4.8, 3.47, 13.26], [6.72, 5.22, 13.91], [6.72, 0.68, 14.18], [4.8, 6.98, 15.03], [4.8, 1.95, 15.28], [6.72, 9.27, 15.93], [6.72, 4.24, 16.18], [4.8, 10.54, 17.02], [4.8, 6.0, 17.3], [6.72, 7.75, 17.95], [4.8, 2.14, 18.98], [6.72, 0.39, 19.63], [6.72, 4.93, 19.9], [4.8, 9.85, 20.75], [4.8, 3.66, 21.0], [6.72, 7.56, 21.65], [6.72, 1.37, 21.9], [4.8, 6.29, 22.75], [4.8, 10.83, 23.02], [6.72, 9.08, 23.67], [4.78, 3.48, 24.72], [6.71, 5.29, 25.39], [6.73, 0.72, 25.64], [4.8, 7.03, 26.5], [4.79, 1.97, 26.72], [6.7, 9.37, 27.41], [6.67, 4.26, 27.63], [4.78, 10.58, 28.46], [4.71, 6.0, 28.74], [6.78, 7.82, 29.45], [1.0, 2.2, 52.84], [6.7, 6.74, 52.16], [2.7, 6.83, 52.22], [0.73, 7.88, 52.97], [2.71, 10.53, 50.9], [0.93, 8.97, 50.99], [0.99, 3.61, 50.82], [6.88, 10.56, 50.68], [1.02, 7.79, 48.99], [6.69, 0.78, 48.89], [6.66, 6.37, 48.88], [0.81, 2.2, 48.76], [6.56, 10.6, 47.05], [4.75, 9.19, 46.94], [0.92, 9.19, 46.94], [2.95, 10.61, 46.82], [1.03, 2.19, 45.11], [6.67, 6.38, 45.0], [6.67, 0.77, 45.0], [0.8, 7.8, 44.88], [2.72, 10.6, 43.17], [0.91, 9.19, 43.06], [4.75, 9.19, 43.05], [6.79, 10.61, 42.94], [1.03, 7.8, 41.23], [6.67, 0.77, 41.11], [6.67, 6.38, 41.11], [0.8, 2.19, 41.0], [6.56, 10.6, 39.28], [4.75, 9.19, 39.18], [0.92, 9.19, 39.17], [2.95, 10.61, 39.06], [1.03, 2.19, 37.34], [6.67, 6.38, 37.23], [6.67, 0.77, 37.23], [0.8, 7.8, 37.12], [2.7, 10.53, 35.47], [0.93, 9.07, 35.18], [4.74, 9.14, 35.25], [6.8, 10.51, 35.23], [1.1, 7.88, 33.22], [6.66, 0.61, 33.39], [6.77, 6.48, 33.29], [0.73, 2.12, 33.38], [6.51, 10.91, 31.37], [4.83, 9.62, 31.94], [0.8, 9.53, 31.23], [2.97, 10.73, 31.34], [4.84, 7.81, 52.84], [2.86, 1.13, 52.16], [6.54, 1.22, 52.22], [4.56, 2.27, 52.97], [6.55, 4.92, 50.9], [4.77, 3.36, 50.99], [4.83, 9.22, 50.82], [3.04, 4.95, 50.68], [4.85, 2.18, 48.99], [2.85, 6.39, 48.89], [2.82, 0.76, 48.88], [4.65, 7.81, 48.76], [2.72, 4.99, 47.05], [0.91, 3.58, 46.94], [4.75, 3.58, 46.94], [6.79, 5.0, 46.82], [4.87, 7.8, 45.11], [2.83, 0.77, 45.0], [2.84, 6.38, 45.0], [4.64, 2.19, 44.88], [6.56, 4.99, 43.17], [4.75, 3.58, 43.06], [0.92, 3.58, 43.05], [2.95, 5.0, 42.94], [4.87, 2.19, 41.23], [2.83, 6.38, 41.11], [2.84, 0.77, 41.11], [4.64, 7.8, 41.0], [2.72, 4.99, 39.28], [0.91, 3.58, 39.18], [4.75, 3.58, 39.17], [6.79, 5.0, 39.06], [4.87, 7.8, 37.34], [2.83, 0.77, 37.23], [2.84, 6.38, 37.23], [4.64, 2.19, 37.12], [6.55, 5.07, 35.36], [4.74, 3.65, 35.31], [0.9, 3.63, 35.33], [2.92, 5.06, 35.12], [4.86, 2.03, 33.68], [2.81, 6.32, 33.11], [2.76, 0.71, 33.43], [4.64, 7.76, 33.16], [2.69, 4.92, 31.29], [0.93, 3.83, 32.0], [4.65, 3.82, 32.09], [6.74, 4.86, 31.37]], "largest_force_eV_per_A": 0.026}, "run_times": ["structure search with the learned potential PET-MAD and D3 (176 atoms): 377 s on 16 vCPUs (AMD EPYC).", "r²SCAN+rVV10 potentials and edges of a bulk crystal in our DFT code, 2 runs (8 to 20 atoms): 5 to 6 s each on 16 vCPUs (AMD EPYC).", "HSE06 band edges of a bulk crystal in our DFT code, 2 runs (8 to 20 atoms): 9 to 18 s each on 16 vCPUs (AMD EPYC).", "r²SCAN+rVV10 relaxation of a slab in our DFT code, 3 runs (80 to 176 atoms): 75 to 435 s each on 16 vCPUs (AMD EPYC).", "r²SCAN+rVV10 single point of a slab in our DFT code, 3 runs (80 to 176 atoms): 48 to 308 s each on 16 vCPUs (AMD EPYC)."]}